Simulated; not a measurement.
{"series": "Selective deposition: each precursor on a layer of iPrOH [isopropanol] on bare W(110)", "what_changes": "the precursor", "about": "These values are gathered from the members' own records, and the series may have further members that aren't given here. A pair of members is compared in the methods that have both. The methods disagree on it if two put it in opposite orders, each by more than any stated margin, and it's otherwise too close to tell if one is within that margin. Signs are counted likewise. A percentage is null where the mean size is within the margin. Agreement between methods doesn't show that they're right.", "quantities": [{"quantity": "the whole precursor's adsorption energy on the full layer, in eV", "methods_and_checks": ["Plane-wave PAW DFT on slabs in the DFT code. Learned potentials proposed the structures, r²SCAN+rVV10 converged them, and any other method is a single point on those. Energies have no zero-point terms. Each member has the fastest of its searched reactions, by transition-state theory at 250 °C and 10 Pa, so the sort can change along the series. A product can fall back until its by-product leaves, or until a further step uses it up, which is assumed to take a second. An H atom that splits off an arriving molecule on a metal is assumed not to return. The layer is one packing in a small periodic cell, on an ideal slab, and a missing molecule repeats in every cell. A real layer has a range of gaps, and boundaries and dirt, and can spread aside to make room. A co-reactant can also change it, as by hydrolysing a silane's remaining ligands. So these numbers don't say whether a real film grows. No barrier in a layer has been checked against a measurement. Forty cases on layers were searched again, from another seed and with twice the effort. In r²SCAN+rVV10, 76 bound states moved by 0.06 eV on average (5% of the binding), and three were lower by 0.2 to 0.9 eV. 126 reactions' tops moved by 0.15 eV (13% of their mean distance from the gas's level): 12 were lower by 0.2 to 1.3 eV, and 14 higher by 0.2 to 1.0. So the fastest rate at 250 °C moved over a hundredfold on 17 of 75 faces. Both searches share their potentials and their rules for sites, and can miss the same path. These are calculated steps on ideal slabs, and no forecast of whether or where a film grows, even where the methods agree. A rule that we built on such steps called 22 of 50 published cases of selective deposition rightly (44%), where always saying “no selectivity” gets 25."], "members": [{"member": "Hf(NMe₂)₄ [tetrakis(dimethylamido)hafnium]", "r²SCAN+rVV10": -0.74, "rev-vdW-DF2": -0.6, "optB88-vdW": -0.89}, {"member": "HfCl₄ [hafnium tetrachloride]", "note": "It binds more strongly beyond a barrier to its entry.", "r²SCAN+rVV10": -0.38, "rev-vdW-DF2": -0.33, "optB88-vdW": -0.49}, {"member": "HfCp(NMe₂)₃ [(cyclopentadienyl)tris(dimethylamido)hafnium]", "r²SCAN+rVV10": -0.79, "rev-vdW-DF2": -0.66, "optB88-vdW": -0.95}, {"member": "Mo(CO)₆ [hexacarbonylmolybdenum]", "note": "It binds more strongly beyond a barrier to its entry.", "r²SCAN+rVV10": -0.46, "rev-vdW-DF2": -0.33, "optB88-vdW": -0.59}, {"member": "MoCl₅ [molybdenum pentachloride]", "r²SCAN+rVV10": -4.99, "rev-vdW-DF2": -4.23, "optB88-vdW": -4.17}], "agreement": {"margin": 0.1, "all methods": {"on_each_member's_sign": {"agree": 5, "disagree": 0}, "on_each_pair's_order": {"agree": 8, "disagree": 0, "too_close_to_tell": 2}}, "rev-vdW-DF2 against r²SCAN+rVV10": {"on_each_member's_sign": {"agree": 5, "disagree": 0}, "on_each_pair's_order": {"agree": 8, "disagree": 0, "too_close_to_tell": 2}, "mean_difference": 0.242, "mean_absolute_difference_as_percent_of_the_mean_size": 16.4, "mean_absolute_difference_in_changes_between_members_as_percent_of_their_mean_size": 15.0}, "optB88-vdW against r²SCAN+rVV10": {"on_each_member's_sign": {"agree": 5, "disagree": 0}, "on_each_pair's_order": {"agree": 8, "disagree": 0, "too_close_to_tell": 2}, "mean_difference": 0.054, "mean_absolute_difference_as_percent_of_the_mean_size": 18.6, "mean_absolute_difference_in_changes_between_members_as_percent_of_their_mean_size": 20.9}}}, {"quantity": "the energy of the fastest reaction's top on the full layer, from the reactants, in eV", "methods_and_checks": ["Plane-wave PAW DFT on slabs in the DFT code. Learned potentials proposed the structures, r²SCAN+rVV10 converged them, and any other method is a single point on those. Energies have no zero-point terms. Each member has the fastest of its searched reactions, by transition-state theory at 250 °C and 10 Pa, so the sort can change along the series. A product can fall back until its by-product leaves, or until a further step uses it up, which is assumed to take a second. An H atom that splits off an arriving molecule on a metal is assumed not to return. The layer is one packing in a small periodic cell, on an ideal slab, and a missing molecule repeats in every cell. A real layer has a range of gaps, and boundaries and dirt, and can spread aside to make room. A co-reactant can also change it, as by hydrolysing a silane's remaining ligands. So these numbers don't say whether a real film grows. No barrier in a layer has been checked against a measurement. Forty cases on layers were searched again, from another seed and with twice the effort. In r²SCAN+rVV10, 76 bound states moved by 0.06 eV on average (5% of the binding), and three were lower by 0.2 to 0.9 eV. 126 reactions' tops moved by 0.15 eV (13% of their mean distance from the gas's level): 12 were lower by 0.2 to 1.3 eV, and 14 higher by 0.2 to 1.0. So the fastest rate at 250 °C moved over a hundredfold on 17 of 75 faces. Both searches share their potentials and their rules for sites, and can miss the same path. These are calculated steps on ideal slabs, and no forecast of whether or where a film grows, even where the methods agree. A rule that we built on such steps called 22 of 50 published cases of selective deposition rightly (44%), where always saying “no selectivity” gets 25."], "members": [{"member": "Hf(NMe₂)₄ [tetrakis(dimethylamido)hafnium]", "note": "Hf(NMe₂)₄ → C₈H₂₃HfN₄* + H*, by C–H scission, where the product has changes beyond this equation (1 more C–H bond parted). Somewhere on its path other bonds changed too, or an inhibitor was pushed up.", "r²SCAN+rVV10": 0.68, "rev-vdW-DF2": 0.99, "optB88-vdW": 0.76}, {"member": "HfCl₄ [hafnium tetrachloride]", "note": "HfCl₄ → HfCl₃* + Cl*. Its top is a constrained structure, and no saddle. Somewhere on its path inhibitors have moved across the face, with no barrier calculated for that.", "r²SCAN+rVV10": 0.33, "rev-vdW-DF2": 0.72, "optB88-vdW": 0.51}, {"member": "HfCp(NMe₂)₃ [(cyclopentadienyl)tris(dimethylamido)hafnium]", "note": "HfCp(NMe₂)₃ → C₁₁H₂₂HfN₃* + H*, by C–H scission.", "r²SCAN+rVV10": 0.98, "rev-vdW-DF2": 1.39, "optB88-vdW": 1.27}, {"member": "Mo(CO)₆ [hexacarbonylmolybdenum]", "note": "Mo(CO)₆ → Mo(CO)₆*, between the inhibitors. Its top is a constrained structure, and no saddle. Somewhere on its path inhibitors have moved across the face, with no barrier calculated for that.", "r²SCAN+rVV10": 0.77, "rev-vdW-DF2": 1.13, "optB88-vdW": 0.93}, {"member": "MoCl₅ [molybdenum pentachloride]", "note": "No further reaction was searched, since in the learned potential the precursor reacts freely with the face itself. The products of scission of its Mo–Cl bond didn't keep their bonds as DFT relaxed them."}], "agreement": {"margin": 0.1, "all methods": {"on_each_member's_sign": {"agree": 4, "disagree": 0}, "on_each_pair's_order": {"agree": 5, "disagree": 0, "too_close_to_tell": 1}}, "rev-vdW-DF2 against r²SCAN+rVV10": {"on_each_member's_sign": {"agree": 4, "disagree": 0}, "on_each_pair's_order": {"agree": 5, "disagree": 0, "too_close_to_tell": 1}, "mean_difference": 0.367, "mean_absolute_difference_as_percent_of_the_mean_size": 53.3, "mean_absolute_difference_in_changes_between_members_as_percent_of_their_mean_size": 16.2}, "optB88-vdW against r²SCAN+rVV10": {"on_each_member's_sign": {"agree": 4, "disagree": 0}, "on_each_pair's_order": {"agree": 5, "disagree": 0, "too_close_to_tell": 1}, "mean_difference": 0.177, "mean_absolute_difference_as_percent_of_the_mean_size": 25.7, "mean_absolute_difference_in_changes_between_members_as_percent_of_their_mean_size": 31.9}}}, {"quantity": "the whole precursor's adsorption energy on the layer with one molecule missing, in eV", "methods_and_checks": ["Plane-wave PAW DFT on slabs in the DFT code. Learned potentials proposed the structures, r²SCAN+rVV10 converged them, and any other method is a single point on those. Energies have no zero-point terms. Each member has the fastest of its searched reactions, by transition-state theory at 250 °C and 10 Pa, so the sort can change along the series. A product can fall back until its by-product leaves, or until a further step uses it up, which is assumed to take a second. An H atom that splits off an arriving molecule on a metal is assumed not to return. The layer is one packing in a small periodic cell, on an ideal slab, and a missing molecule repeats in every cell. A real layer has a range of gaps, and boundaries and dirt, and can spread aside to make room. A co-reactant can also change it, as by hydrolysing a silane's remaining ligands. So these numbers don't say whether a real film grows. No barrier in a layer has been checked against a measurement. Forty cases on layers were searched again, from another seed and with twice the effort. In r²SCAN+rVV10, 76 bound states moved by 0.06 eV on average (5% of the binding), and three were lower by 0.2 to 0.9 eV. 126 reactions' tops moved by 0.15 eV (13% of their mean distance from the gas's level): 12 were lower by 0.2 to 1.3 eV, and 14 higher by 0.2 to 1.0. So the fastest rate at 250 °C moved over a hundredfold on 17 of 75 faces. Both searches share their potentials and their rules for sites, and can miss the same path. These are calculated steps on ideal slabs, and no forecast of whether or where a film grows, even where the methods agree. A rule that we built on such steps called 22 of 50 published cases of selective deposition rightly (44%), where always saying “no selectivity” gets 25."], "members": [{"member": "Hf(NMe₂)₄ [tetrakis(dimethylamido)hafnium]", "r²SCAN+rVV10": -0.72, "rev-vdW-DF2": -0.6, "optB88-vdW": -0.87}, {"member": "HfCl₄ [hafnium tetrachloride]", "r²SCAN+rVV10": -0.37, "rev-vdW-DF2": -0.31, "optB88-vdW": -0.47}, {"member": "HfCp(NMe₂)₃ [(cyclopentadienyl)tris(dimethylamido)hafnium]", "r²SCAN+rVV10": -0.76, "rev-vdW-DF2": -0.63, "optB88-vdW": -0.93}, {"member": "Mo(CO)₆ [hexacarbonylmolybdenum]", "note": "It binds more strongly beyond a barrier to its entry.", "r²SCAN+rVV10": -0.45, "rev-vdW-DF2": -0.26, "optB88-vdW": -0.52}, {"member": "MoCl₅ [molybdenum pentachloride]", "r²SCAN+rVV10": -5.28, "rev-vdW-DF2": -4.62, "optB88-vdW": -4.55}], "agreement": {"margin": 0.1, "all methods": {"on_each_member's_sign": {"agree": 5, "disagree": 0}, "on_each_pair's_order": {"agree": 8, "disagree": 0, "too_close_to_tell": 2}}, "rev-vdW-DF2 against r²SCAN+rVV10": {"on_each_member's_sign": {"agree": 5, "disagree": 0}, "on_each_pair's_order": {"agree": 8, "disagree": 0, "too_close_to_tell": 2}, "mean_difference": 0.232, "mean_absolute_difference_as_percent_of_the_mean_size": 15.3, "mean_absolute_difference_in_changes_between_members_as_percent_of_their_mean_size": 12.5}, "optB88-vdW against r²SCAN+rVV10": {"on_each_member's_sign": {"agree": 5, "disagree": 0}, "on_each_pair's_order": {"agree": 8, "disagree": 0, "too_close_to_tell": 2}, "mean_difference": 0.048, "mean_absolute_difference_as_percent_of_the_mean_size": 16.1, "mean_absolute_difference_in_changes_between_members_as_percent_of_their_mean_size": 18.6}}}, {"quantity": "the energy of the fastest reaction's top on the layer with one molecule missing, from the reactants, in eV", "methods_and_checks": ["Plane-wave PAW DFT on slabs in the DFT code. Learned potentials proposed the structures, r²SCAN+rVV10 converged them, and any other method is a single point on those. Energies have no zero-point terms. Each member has the fastest of its searched reactions, by transition-state theory at 250 °C and 10 Pa, so the sort can change along the series. A product can fall back until its by-product leaves, or until a further step uses it up, which is assumed to take a second. An H atom that splits off an arriving molecule on a metal is assumed not to return. The layer is one packing in a small periodic cell, on an ideal slab, and a missing molecule repeats in every cell. A real layer has a range of gaps, and boundaries and dirt, and can spread aside to make room. A co-reactant can also change it, as by hydrolysing a silane's remaining ligands. So these numbers don't say whether a real film grows. No barrier in a layer has been checked against a measurement. Forty cases on layers were searched again, from another seed and with twice the effort. In r²SCAN+rVV10, 76 bound states moved by 0.06 eV on average (5% of the binding), and three were lower by 0.2 to 0.9 eV. 126 reactions' tops moved by 0.15 eV (13% of their mean distance from the gas's level): 12 were lower by 0.2 to 1.3 eV, and 14 higher by 0.2 to 1.0. So the fastest rate at 250 °C moved over a hundredfold on 17 of 75 faces. Both searches share their potentials and their rules for sites, and can miss the same path. These are calculated steps on ideal slabs, and no forecast of whether or where a film grows, even where the methods agree. A rule that we built on such steps called 22 of 50 published cases of selective deposition rightly (44%), where always saying “no selectivity” gets 25."], "members": [{"member": "Hf(NMe₂)₄ [tetrakis(dimethylamido)hafnium]", "note": "Hf(NMe₂)₄ → C₈H₂₃HfN₄* + H*, by C–H scission. Its top is a constrained structure, and no saddle.", "r²SCAN+rVV10": 0.21, "rev-vdW-DF2": 0.44, "optB88-vdW": 0.19}, {"member": "HfCl₄ [hafnium tetrachloride]", "note": "HfCl₄ → HfCl₃* + Cl*.", "r²SCAN+rVV10": -2.57, "rev-vdW-DF2": -2.21, "optB88-vdW": -2.25}, {"member": "HfCp(NMe₂)₃ [(cyclopentadienyl)tris(dimethylamido)hafnium]", "note": "HfCp(NMe₂)₃ → C₁₁H₂₂HfN₃* + H*, by C–H scission.", "r²SCAN+rVV10": 0.24, "rev-vdW-DF2": 0.51, "optB88-vdW": 0.25}, {"member": "Mo(CO)₆ [hexacarbonylmolybdenum]", "note": "[C₃H₇O]* + Mo(CO)₆ → [C₃H₇O]Mo(CO)₅* + CO, where the inhibitor's group is in square brackets, and the product has changes beyond this equation (1 more CO parted from the Mo). Its top is a constrained structure, and no saddle. Somewhere on its path other bonds changed too, or an inhibitor was pushed up.", "r²SCAN+rVV10": 0.29, "rev-vdW-DF2": 0.53, "optB88-vdW": 0.29}, {"member": "MoCl₅ [molybdenum pentachloride]", "note": "MoCl₅ → MoCl₄* + Cl*, where the product has changes beyond this equation (1 more Cl parted from the Mo). Its top is a constrained structure, and no saddle. Somewhere on its path inhibitors have moved across the face, with no barrier calculated for that. Somewhere on its path other bonds changed too, or an inhibitor was pushed up.", "r²SCAN+rVV10": -5.75, "rev-vdW-DF2": -5.2, "optB88-vdW": -5.17}], "agreement": {"margin": 0.1, "all methods": {"on_each_member's_sign": {"agree": 5, "disagree": 0}, "on_each_pair's_order": {"agree": 7, "disagree": 0, "too_close_to_tell": 3}}, "rev-vdW-DF2 against r²SCAN+rVV10": {"on_each_member's_sign": {"agree": 5, "disagree": 0}, "on_each_pair's_order": {"agree": 7, "disagree": 0, "too_close_to_tell": 3}, "mean_difference": 0.33, "mean_absolute_difference_as_percent_of_the_mean_size": 18.2, "mean_absolute_difference_in_changes_between_members_as_percent_of_their_mean_size": 5.1}, "optB88-vdW against r²SCAN+rVV10": {"on_each_member's_sign": {"agree": 5, "disagree": 0}, "on_each_pair's_order": {"agree": 7, "disagree": 0, "too_close_to_tell": 3}, "mean_difference": 0.178, "mean_absolute_difference_as_percent_of_the_mean_size": 10.3, "mean_absolute_difference_in_changes_between_members_as_percent_of_their_mean_size": 10.2}}}]}